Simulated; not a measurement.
{"title": "H dissolved in Rh, between its sites and at its vacancies", "series": ["H in elemental metals, at vacancies", "H in elemental metals, between the sites", "Light impurities in Rh, at vacancies", "Light impurities in Rh, between the sites"], "method": "Plane-wave PAW DFT in VASP 6.6.1, in a neutral periodic cell of the ideal crystal, of fixed size, with no spin–orbit coupling. The supercells have no spin, though PBEsol tested the guest's main structures for a moment. The learned potentials PET-OMat-S 1.0 and PET-MAD-S 1.6 proposed structures and shaped the optimiser's steps, and give none of the values. r²SCAN relaxed them with quicker settings: a coarse 2×2×2 k-mesh, a smearing of 0.2 eV, a cutoff of 400 eV, and softer PAW datasets, some with fewer semicore shells. Those also gave the guest's force constants, by central differences with the host held still. Its final energies are single points at 500 eV, with the recommended or harder datasets, on a 5×5×5 mesh in the coarse mesh's density (Harris's energy), extrapolated from a smearing of 0.1 eV to none. For those each structure was given any symmetry that it had within 0.1 Å, and stretched to those datasets' lattice, which was relaxed at 800 eV. r²SCAN+rVV10, PBEsol and RPBE gave single points at those structures on the coarse mesh, stretched to each one's own lattice (for r²SCAN+rVV10 only to first order, by the pressure), and take r²SCAN's correction for the mesh and its force constants. Each relaxed its own gases and elements.", "search": "Each potential relaxed the guest from starts all over the crystal and within 2.8 Å of each vacancy, and shook the lowest forms. r²SCAN screened the unlike low ones by single points, and relaxed the likeliest. A lower form can be missed, and the guest meets no other defect or guest. Twenty random cases were searched again, harder and from another seed but with the same potentials. They gave no lower interstitial, and one trap that was 0.04 eV lower. ", "definitions": "A solution energy is that of putting one guest atom in the crystal, in the lowest form found, and is positive where that costs energy. It's static unless it has the zero-point energies, of the guest and the gas alone. At a vacancy the guest may take the empty site or lie beside it, and the removed atom joins the host. A binding energy is that gained when an interstitial guest meets a vacancy that is already there. A solubility is the guests per host atom in equilibrium with 1 bar of each named gas, for an ideal gas and guests that don't meet. Above about −2 it only says how far the guest's activity must fall for the solution to be dilute, and any compound that the guest forms with the host would cap it. Values at a temperature count the guest's own harmonic vibrations and its equivalent places, but not the host's vibrations, expansion, melting or changes of phase, which can be worth a decade or two. A relaxation volume is the defect's swelling of the crystal at a fixed shape: the rise in the cell's pressure times its volume, over the bulk modulus for an even scaling of the perfect crystal. A free crystal's can differ much where the crystal is anisotropic or its atoms shift under pressure, and a small one even in sign. The strain energy is roughly what the even swelling would release, and hasn't been taken off.", "known_errors": "The main method was set against measurements of hydrogen in metals: 12 heats of solution were off by 24% on average (0.11 eV, at worst 0.29, and 4 too high), and their changes between hosts by 29%, with the right sign in 52 of the 53 large ones; 4 solubilities were off by 0.6 decades on average (at worst 0.8, and 1 too high); 6 vacancies' binding or dissociation energies were off by 10% on average (0.07 eV, at worst 0.13, and 4 too high), and their changes between hosts by 17%, with the right sign in 13 of the 13 large ones. That met our marks for the heats of solution, solubilities and vacancies' binding or dissociation energies. Any other quantity here is unchecked. In tests, a still finer mesh moved solution and binding energies by up to 0.07 eV (6%) in eight cases, harder datasets at 600 eV by up to 0.04 eV (1%) in six, and a self-consistent density moved five solution energies by up to 0.03 eV (1%). Seventeen metals' vacancies were within 3% of a second program's. The fine mesh's own correction can be 0.6 eV (20 to 60%), so the other methods, which borrow it, aren't wholly independent. The cell's size wasn't tested. Relaxation volumes come from the coarse mesh, and were up to 12% off for five interstitials, and probably about 20% for copper's vacancy, though one doubtful test gave 50%.", "host": {"name": "Rh", "structure": "face-centred cubic", "space_group": "Fm-3m (225)", "r²SCAN lattice constants, Å": [3.806, 3.806, 3.806], "r²SCAN bulk modulus, under a uniform stretch with no relaxation, GPa": 282, "supercell": "108 sites, about 11 Å or more from their images"}, "forms": {"as an interstitial": {"solution energy, eV": {"from H₂ gas": {"static": {"r²SCAN": 0.27, "r²SCAN+rVV10": 0.24, "PBEsol": 0.07, "RPBE": 0.35}, "with zero-point energies": {"r²SCAN": 0.25, "r²SCAN+rVV10": 0.22, "PBEsol": 0.06, "RPBE": 0.34}}}, "agreement": "r²SCAN, r²SCAN+rVV10, PBEsol and RPBE put the static solution energy from H₂ gas from 0.07 to 0.35 eV, a spread of 104% of r²SCAN's value.", "log₁₀ of the solubility in this form": {"under H₂": {"100 °C": {"r²SCAN": -6.1, "r²SCAN+rVV10": -5.7, "PBEsol": -3.5, "RPBE": -7.3}, "400 °C": {"r²SCAN": -4.8, "r²SCAN+rVV10": -4.6, "PBEsol": -3.4, "RPBE": -5.4}, "800 °C": {"r²SCAN": -4.1, "r²SCAN+rVV10": -4.0, "PBEsol": -3.2, "RPBE": -4.5}}}, "r²SCAN's lowest form": {"form": "The guest lies 1.9 Å from the nearest site, which is one of Rh.", "guest's nearest atoms' distances, Å": {"Rh": [1.94, 1.94, 1.94, 1.94, 1.94, 1.94]}, "guest's Bader charge, e": -0.08, "guest's Bader volume, Å³": 2.3, "quanta of the guest's vibrations, meV": [81, 81, 81], "relaxation volume, Å³": 2.5, "strain energy of the fixed cell, eV": 0.0, "atoms around the guest (x y z from it, Å)": "Rh 0.00 0.00 -1.94; Rh 0.00 0.00 1.94; Rh -1.94 0.00 0.00; Rh 1.94 0.00 0.00; Rh 0.00 -1.94 0.00; Rh 0.00 1.94 0.00; Rh -1.91 -1.91 -1.91; Rh -1.91 1.91 -1.91; Rh 1.91 -1.91 -1.91; Rh 1.91 1.91 -1.91; Rh -1.91 -1.91 1.91; Rh -1.91 1.91 1.91; Rh 1.91 -1.91 1.91; Rh 1.91 1.91 1.91"}}, "at a vacancy": {"lone vacancy's formation energy, eV": {"r²SCAN": 1.81, "r²SCAN+rVV10": 2.0, "PBEsol": 2.13, "RPBE": 1.72}, "solution energy, with the making of the vacancy, eV": {"from H₂ gas": {"static": {"r²SCAN": 1.59, "r²SCAN+rVV10": 1.73, "PBEsol": 1.72, "RPBE": 1.66}, "with zero-point energies": {"r²SCAN": 1.63, "r²SCAN+rVV10": 1.76, "PBEsol": 1.75, "RPBE": 1.7}}}, "binding energy, eV": {"static": {"r²SCAN": 0.49, "r²SCAN+rVV10": 0.51, "PBEsol": 0.48, "RPBE": 0.41}, "with zero-point energies": {"r²SCAN": 0.44, "r²SCAN+rVV10": 0.47, "PBEsol": 0.44, "RPBE": 0.36}}, "agreement": "r²SCAN, r²SCAN+rVV10, PBEsol and RPBE put the static binding energy from 0.41 to 0.51 eV, a spread of 20% of r²SCAN's value.", "log₁₀ of the vacancies per host atom that would trap half of the guests": {"100 °C": {"r²SCAN": -6.8, "r²SCAN+rVV10": -7.1, "PBEsol": -6.8, "RPBE": -5.7}, "400 °C": {"r²SCAN": -4.1, "r²SCAN+rVV10": -4.2, "PBEsol": -4.0, "RPBE": -3.5}, "800 °C": {"r²SCAN": -2.8, "r²SCAN+rVV10": -2.9, "PBEsol": -2.7, "RPBE": -2.4}}, "log₁₀ of the solubility in this form, with vacancies in equilibrium": {"under H₂": {"100 °C": {"r²SCAN": -23.8, "r²SCAN+rVV10": -25.6, "PBEsol": -25.6, "RPBE": -24.8}, "400 °C": {"r²SCAN": -14.3, "r²SCAN+rVV10": -15.3, "PBEsol": -15.3, "RPBE": -14.9}, "800 °C": {"r²SCAN": -9.9, "r²SCAN+rVV10": -10.5, "PBEsol": -10.5, "RPBE": -10.2}}}, "in r²SCAN": {"form": "The guest lies 1.24 Å from the nearest site, which is one of Rh. Site with no atom of its own within 0.7 Å: Rh (1.2 Å from the guest).", "guest's nearest atoms' distances, Å": {"Rh": [1.82, 1.82, 1.82]}, "guest's Bader charge, e": -0.09, "guest's Bader volume, Å³": 3.8, "quanta of the guest's vibrations, meV": [97, 97, 141], "relaxation volume, Å³": -3.0, "strain energy of the fixed cell, eV": 0.01, "atoms around the guest (x y z from it, Å)": "Rh -1.17 1.17 0.75; Rh 0.75 1.17 -1.17; Rh -1.17 -0.75 -1.17; Rh -1.16 -2.60 0.72; Rh 2.60 1.16 0.72; Rh 0.72 -2.60 -1.16; Rh 2.60 -0.72 -1.16; Rh 0.72 1.16 2.60; Rh -1.16 -0.72 2.60; Rh 0.72 3.08 0.72; Rh -3.08 -0.72 0.72; Rh 0.72 -0.72 -3.08"}}}, "run_times": ["a perfect crystal, relaxed in r²SCAN in VASP, 3 runs (1 atoms): 52 to 137 s each on 32 vCPUs (AMD EPYC, Intel Xeon).", "a perfect crystal, relaxed in PBEsol in VASP, 2 runs (1 atoms): 45 to 50 s each on 32 vCPUs (AMD EPYC).", "a perfect crystal, relaxed in RPBE in VASP, 2 runs (1 atoms): 49 s each on 32 vCPUs (AMD EPYC).", "a perfect crystal, relaxed in r²SCAN+rVV10 in VASP, 2 runs (1 atoms): 92 to 98 s each on 32 vCPUs (AMD EPYC).", "a reference gas, relaxed in r²SCAN in VASP, with its vibrations (2 atoms): 197 s on 16 vCPUs (AMD EPYC).", "a reference gas, relaxed in PBEsol in VASP, with its vibrations (2 atoms): 195 s on 16 vCPUs (AMD EPYC).", "a reference gas, relaxed in RPBE in VASP, with its vibrations (2 atoms): 90 s on 16 vCPUs (AMD EPYC).", "a reference gas, relaxed in r²SCAN+rVV10 in VASP, with its vibrations (2 atoms): 550 s on 16 vCPUs (AMD EPYC).", "single points in r²SCAN and r²SCAN+rVV10 in VASP, with Bader charges by critic2, and r²SCAN's levels on the fine mesh, 5 runs (107 to 109 atoms): 3,146 to 5,286 s each on 32 vCPUs (AMD EPYC).", "a PBEsol single point in VASP, on the coarse mesh, 5 runs (107 to 109 atoms): 1,050 to 1,475 s each on 16 vCPUs (AMD EPYC, Intel Xeon).", "a RPBE single point in VASP, on the coarse mesh, 5 runs (107 to 109 atoms): 912 to 1,622 s each on 16 vCPUs (AMD EPYC, Intel Xeon).", "a search for forms and paths with the learned potential PET-OMat-S 1.0, which only proposes structures (109 atoms): 544 s on 8 vCPUs (AMD EPYC).", "a search for forms and paths with the learned potential PET-MAD-S 1.6, which only proposes structures (109 atoms): 1,009 s on 8 vCPUs (AMD EPYC).", "the choice of the next runs, with any further paths from the learned potential PET-OMat-S 1.0, 3 runs: 2 to 3 s each on 4 vCPUs (AMD EPYC).", "a r²SCAN single point in VASP, to screen a proposed structure, 7 runs (108 to 109 atoms): 767 to 1,518 s each on 16 vCPUs (AMD EPYC, Intel Xeon).", "a r²SCAN relaxation in VASP, with the guest's force constants, 5 runs (108 to 109 atoms): 1,734 to 6,139 s each on 32 vCPUs (AMD EPYC, Intel Xeon).", "a r²SCAN search for a saddle in VASP, with the guest's force constants and a descent to its ends (109 atoms): 4,424 s on 32 vCPUs (AMD EPYC).", "PBEsol single points in VASP, with and without spin, 3 runs (108 to 109 atoms): 1,594 to 2,245 s each on 16 vCPUs (AMD EPYC, Intel Xeon).", "a search for single sites' forms with the learned potential PET-MAD-S 1.6, which only proposes structures (107 atoms): 250 s on 4 vCPUs (AMD EPYC).", "a search for single sites' forms with the learned potential PET-OMat-S 1.0, which only proposes structures (107 atoms): 107 s on 4 vCPUs (AMD EPYC).", "a r²SCAN relaxation in VASP (107 atoms): 1,115 s on 32 vCPUs (Intel Xeon).", "a search for the guest's forms at a vacancy with the learned potential PET-OMat-S 1.0, which only proposes structures (108 atoms): 204 s on 8 vCPUs (AMD EPYC).", "a search for the guest's forms at a vacancy with the learned potential PET-MAD-S 1.6, which only proposes structures (108 atoms): 344 s on 8 vCPUs (AMD EPYC)."]}